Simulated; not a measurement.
{"series": "Ideal strengths of wurtzite CdSe", "what_changes": "the load", "about": "These values are gathered from the members' own records, and the series may have further members that aren't given here. A pair of members is compared in the methods that have both. The methods disagree on it if two put it in opposite orders, each by more than any stated margin, and it's otherwise too close to tell if one is within that margin. Signs are counted likewise. A percentage is null where the mean size is within the margin. Agreement between methods doesn't show that they're right.", "quantities": [{"quantity": "the peak stress, in GPa", "methods_and_checks": [{"for": ["tension along [0 0 0 1]", "tension along [1 0 -1 0]", "tension along [2 -1 -1 0]"], "about": "The ideal strength is the first peak of the true stress against the engineering strain, along a path that keeps the cell's periodicity and the symmetry that the load leaves. It is an upper bound for a crystal with no defects, and real ones usually fail far below it. Each functional followed its own path in VASP 6.6.1 (a patched build), but any value of HSE06's is an estimate from a single point. On the cases calculated so far, the main method missed its check against published measurements, most of them taken from abstracts or at second hand: the limit in tension should be at least the strength of the best whiskers, nanowires and sheets, and was 2.4 times that at the median of 31 axes. But it was over 10% below in 5, mostly fcc metals along [1 1 0], whose measurements are themselves doubtful. Over all, the order was right in 84% of the pairs whose measurements differ by over 30%."}, {"for": ["shear on (0 0 0 1) along [1 -1 0 0]", "shear on (0 0 0 1) along [2 -1 -1 0]", "shear on (1 0 -1 0) along [-1 2 -1 0]"], "about": "The ideal strength is the first peak of the true stress against the engineering strain, along a path that keeps the cell's periodicity and the symmetry that the load leaves. It is an upper bound for a crystal with no defects, and real ones usually fail far below it. Each functional followed its own path in VASP 6.6.1 (a patched build), but any value of HSE06's is an estimate from a single point. On the cases calculated so far, the main method missed its check against published measurements, most of them taken from abstracts or at second hand: a crystal's lowest limit in shear differed from the stress at an indenter's first pop-in by 38% (1.9 GPa) at the median of 22 crystals, and was the higher in 12, and the order was right in 83% of the pairs whose measurements differ by over 30%."}], "members": [{"member": "tension along [0 0 0 1]", "r2SCAN": 8.61, "PBEsol": 8.92, "RPBE": 5.32, "HSE06": 8.07}, {"member": "tension along [1 0 -1 0]", "r2SCAN": 7.52, "PBEsol": 7.6, "RPBE": 4.78, "HSE06": 7.32}, {"member": "tension along [2 -1 -1 0]", "r2SCAN": 5.16, "PBEsol": 5.08, "RPBE": 5.08, "HSE06": 6.46}, {"member": "shear on (0 0 0 1) along [1 -1 0 0]", "r2SCAN": 2.28, "PBEsol": 2.13, "RPBE": 2.62, "HSE06": 2.75}, {"member": "shear on (0 0 0 1) along [2 -1 -1 0]", "r2SCAN": 2.37, "PBEsol": 2.32, "RPBE": 2.61, "HSE06": 2.8}, {"member": "shear on (1 0 -1 0) along [-1 2 -1 0]", "r2SCAN": 2.27, "PBEsol": 2.23, "RPBE": 2.56, "HSE06": 2.76}], "agreement": {"margin": 0.2, "all methods": {"on_each_member's_sign": {"agree": 6, "disagree": 0}, "on_each_pair's_order": {"agree": 11, "disagree": 1, "too_close_to_tell": 3}}, "PBEsol against r2SCAN": {"on_each_member's_sign": {"agree": 6, "disagree": 0}, "on_each_pair's_order": {"agree": 12, "disagree": 0, "too_close_to_tell": 3}, "mean_difference": 0.0117, "mean_absolute_difference_as_percent_of_the_mean_size": 2.5, "mean_absolute_difference_in_changes_between_members_as_percent_of_their_mean_size": 5.6}, "RPBE against r2SCAN": {"on_each_member's_sign": {"agree": 6, "disagree": 0}, "on_each_pair's_order": {"agree": 11, "disagree": 1, "too_close_to_tell": 3}, "mean_difference": -0.873, "mean_absolute_difference_as_percent_of_the_mean_size": 24.7, "mean_absolute_difference_in_changes_between_members_as_percent_of_their_mean_size": 54.9}, "HSE06 against r2SCAN": {"on_each_member's_sign": {"agree": 6, "disagree": 0}, "on_each_pair's_order": {"agree": 12, "disagree": 0, "too_close_to_tell": 3}, "mean_difference": 0.325, "mean_absolute_difference_as_percent_of_the_mean_size": 12.2, "mean_absolute_difference_in_changes_between_members_as_percent_of_their_mean_size": 22.5}}}, {"quantity": "the strain at the peak, in per cent", "methods_and_checks": [{"for": ["tension along [0 0 0 1]", "tension along [1 0 -1 0]", "tension along [2 -1 -1 0]"], "about": "The ideal strength is the first peak of the true stress against the engineering strain, along a path that keeps the cell's periodicity and the symmetry that the load leaves. It is an upper bound for a crystal with no defects, and real ones usually fail far below it. Each functional followed its own path in VASP 6.6.1 (a patched build), but any value of HSE06's is an estimate from a single point. On the cases calculated so far, the main method missed its check against published measurements, most of them taken from abstracts or at second hand: the limit in tension should be at least the strength of the best whiskers, nanowires and sheets, and was 2.4 times that at the median of 31 axes. But it was over 10% below in 5, mostly fcc metals along [1 1 0], whose measurements are themselves doubtful. Over all, the order was right in 84% of the pairs whose measurements differ by over 30%."}, {"for": ["shear on (0 0 0 1) along [1 -1 0 0]", "shear on (0 0 0 1) along [2 -1 -1 0]", "shear on (1 0 -1 0) along [-1 2 -1 0]"], "about": "The ideal strength is the first peak of the true stress against the engineering strain, along a path that keeps the cell's periodicity and the symmetry that the load leaves. It is an upper bound for a crystal with no defects, and real ones usually fail far below it. Each functional followed its own path in VASP 6.6.1 (a patched build), but any value of HSE06's is an estimate from a single point. On the cases calculated so far, the main method missed its check against published measurements, most of them taken from abstracts or at second hand: a crystal's lowest limit in shear differed from the stress at an indenter's first pop-in by 38% (1.9 GPa) at the median of 22 crystals, and was the higher in 12, and the order was right in 83% of the pairs whose measurements differ by over 30%."}], "members": [{"member": "tension along [0 0 0 1]", "r2SCAN": 16.5, "PBEsol": 16.8, "RPBE": 12.5}, {"member": "tension along [1 0 -1 0]", "r2SCAN": 19.3, "PBEsol": 20.0, "RPBE": 14.4}, {"member": "tension along [2 -1 -1 0]", "r2SCAN": 22.0, "PBEsol": 20.0, "RPBE": 25.0}, {"member": "shear on (0 0 0 1) along [1 -1 0 0]", "r2SCAN": 28.0, "PBEsol": 24.5, "RPBE": 31.5}, {"member": "shear on (0 0 0 1) along [2 -1 -1 0]", "r2SCAN": 28.0, "PBEsol": 28.0, "RPBE": 31.5}, {"member": "shear on (1 0 -1 0) along [-1 2 -1 0]", "r2SCAN": 28.0, "PBEsol": 28.0, "RPBE": 31.5}], "agreement": {"margin": 2.0, "all methods": {"on_each_member's_sign": {"agree": 6, "disagree": 0}, "on_each_pair's_order": {"agree": 10, "disagree": 0, "too_close_to_tell": 5}}, "PBEsol against r2SCAN": {"on_each_member's_sign": {"agree": 6, "disagree": 0}, "on_each_pair's_order": {"agree": 11, "disagree": 0, "too_close_to_tell": 4}, "mean_difference": -0.75, "mean_absolute_difference_as_percent_of_the_mean_size": 4.6, "mean_absolute_difference_in_changes_between_members_as_percent_of_their_mean_size": 31.1}, "RPBE against r2SCAN": {"on_each_member's_sign": {"agree": 6, "disagree": 0}, "on_each_pair's_order": {"agree": 11, "disagree": 0, "too_close_to_tell": 4}, "mean_difference": 0.767, "mean_absolute_difference_as_percent_of_the_mean_size": 15.8, "mean_absolute_difference_in_changes_between_members_as_percent_of_their_mean_size": 72.5}}}]}